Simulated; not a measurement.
{"material": "I-42d CuAlSe₂(110) on F-43m BP(110)", "family": "junctions of semiconductors and insulators", "design": {"substrate": "BP", "film": "CuAlSe2", "fit": 1}, "method": "One abrupt interface between two stoichiometric slabs in vacuum, at 0 K, with the film strained to the substrate. Indices are on the axes of each space group's standard setting. Each crystal was relaxed beforehand in r²SCAN+rVV10 in VASP. The learned potential PET-MAD ranked its faces and endings, and with D3 chose the arrangement, and but for magnetic metals and some other magnets set the film's thinning and inner displacements and each slab's far face, which DFT holds as they are. r²SCAN+rVV10 in our DFT code (PAW, 480 eV, dipole correction) relaxed up to 6 Å on each side of the interface, and the same atoms of each slab alone, for up to three pairs of endings. The values are those of the pair with the highest work of separation less the cost of its two cuts, which is the potential's less what the bare slabs gain in DFT. Band edges are those of the unstrained bulk crystals in HSE06, plus any spin–orbit shift from r²SCAN in VASP, lined up by the atoms' potentials in each slab's middle, and followed to the interface along any field there.", "check_against_measurements": {"summary": "The valence offsets were compared with published measurements on 103 pairs, whatever face was measured, and the conduction offsets on 40, many of them derived from measured gaps. They were 0.91 and 0.93 eV off (root mean square). Half of the valence offsets were within 0.38 eV, but 19 missed by over 1 eV, and the worst by 3.9 eV. Sorted afterwards, those with a face that is said to be made neutral by a partly filled plane, or with a warning of a field, did no better than predicting no change, and those with a gap of over 6 eV were about 1.2 eV off. The work and the dipole are unchecked. About a fifth of the library was added after this comparison: most of its magnets, ordered alloys and semimetals, every crystal of over 24 atoms, and those with Pr, Nd or a noble gas.", "properties": {"valence offset": {"bar": "missed, with a mean error in a change of 0.92 eV, against a bar of 0.35 and 1.76 for predicting no change", "least_change_taken_as_resolved": "0.95 eV"}, "conduction offset": {"bar": "missed, with a mean error in a change of 0.70 eV, against a bar of 0.35 and 1.42 for predicting no change", "least_change_taken_as_resolved": "0.95 eV"}}}, "known_limit": "Our DFT code often warns that a k-mesh, which is shifted off Γ, lacks the crystal's symmetry. For 107 bulk crystals with that warning, the HSE06 gaps were within 0.1 eV of VASP's. Its effect on the slabs is untested.", "warnings": ["Nothing tests how far the two crystals would react in time, or whether this interface could be grown. Other faces, endings or oxygen contents can give very different values."], "caution": "Some of these results are doubtful; see the notes after them.", "substrate": {"formula": "BP", "space_group": "F-43m", "lattice_lengths_A": [4.527, 4.527, 4.527], "face": "(110)", "cells_in_the_ending": 1, "outer_planes_before_relaxing": "BP, BP at 1.6 Å", "on_the_relaxed_bare_face": "each element's outermost atom lies at a depth of 0.0 Å for P and 0.5 Å for B", "hse06_gap_eV": 1.95, "r2scan_rvv10_gap_without_spin_orbit_coupling_eV": 1.38, "spin_orbit_coupling_included": false, "bare_ionisation_energy_eV": 6.09, "bare_electron_affinity_eV": 4.14}, "film": {"formula": "CuAlSe2", "space_group": "I-42d", "lattice_lengths_A": [5.575, 5.575, 11.013], "face": "(110)", "cells_in_the_ending": 1, "outer_planes_before_relaxing": "CuAlSe₂, CuAlSe₂ at 2.0 Å", "on_the_relaxed_bare_face": "each element's outermost atom lies at a depth of 0.0 Å for Se, 1.0 Å for Cu and 1.1 Å for Al", "note": "The lattice lengths are the unstrained crystal's, and the bare levels the strained film's.", "hse06_gap_eV": 2.31, "r2scan_rvv10_gap_without_spin_orbit_coupling_eV": 1.52, "spin_orbit_coupling_included": true, "bare_ionisation_energy_eV": 6.0, "bare_electron_affinity_eV": 3.69}, "fit": "2 cells of CuAlSe₂(110) on 6 of BP(110), with [1-10] along [1-1-1], in 86.9 Å² and 264 atoms; the film is strained by +0.7% and −0.5% in the plane and −0.1% along its normal", "values": {"valence_offset_eV": -0.51, "conduction_offset_eV": -0.15, "work_of_separation_J_per_m2": 0.98, "shortest_distance_across_A": 2.06, "interface_dipole_eV": -0.59, "alignment": "between types I and II, as the two conduction edges are nearly level"}, "standard_errors": {}, "definitions": {"valence_offset_eV": "The film's valence edge less the substrate's.", "conduction_offset_eV": "The film's conduction edge less the substrate's.", "work_of_separation_J_per_m2": "The energy to part the interface into two relaxed slabs, with the film still strained.", "shortest_distance_across_A": "The shortest distance between an atom of the substrate and one of the film.", "interface_dipole_eV": "How far joining raises the film's levels against the substrate's, from where a common vacuum level puts them."}, "search": ["the learned potential PET-MAD, with D3's dispersion, relaxed 32 placings, and has a work of separation of 1.04 J/m² for this one", "BP ends, before relaxing and in one cell of its face, in BP, BP at 1.6 Å", "CuAlSe₂ ends, before relaxing and in one cell of its face, in CuAlSe₂, CuAlSe₂ at 2.0 Å"], "other_endings": [], "bonding": "shortest distance across 2.06 Å (Se–B, the film's atom first); contacts within 1.17 times their covalent radii and 0.7 Å of both atoms' shortest: Se–B 4.6 per nm² at 2.06–2.24 Å, Al–B 1.2 per nm² at 2.17 Å, Cu–P 2.3 per nm² at 2.22–2.36 Å, Cu–B 1.2 per nm² at 2.23 Å, Al–P 2.3 per nm² at 2.33–2.49 Å, Se–P 1.2 per nm² at 2.47 Å", "structure": {"cell_A": [[6.402, 4.527, 0.0], [-6.402, 9.054, 0.0], [0.0, 0.0, 60.48]], "symbols": "B P B P B P B P B P B P B P B P B P B P B P B P B P B P B P B P B P B P B P B P B P B P B P B P B P B P B P B P B P B P B P B P B P B P B P B P B P B P B P B P B P B P B P B P B P B P B P B P B P B P B P B P B P B P B P B P B P B P B P B P B P B P B P B P B P B P B P B P B P B P B P B P B P B P B P B P B P B P B P B P B P B P B P B P Se Cu Al Se Se Cu Al Se Se Cu Al Se Se Cu Al Se Se Cu Al Se Se Cu Al Se Se Cu Al Se Se Cu Al Se Se Cu Al Se Se Cu Al Se Se Cu Al Se Se Cu Al Se Se Cu Al Se Se Cu Al Se Se Cu Al Se Se Cu Al Se Se Cu Al Se Se Cu Al Se Se Cu Al Se Se Cu Al Se Se Cu Al Se Se Cu Al Se Se Cu Al Se Se Cu Al Se", "substrate_atoms": 168, "positions_from_the_learned_potential_A": [[-1.6, 6.56, 8.37], [-3.2, 5.61, 7.89], [-3.2, 4.53, 9.61], [-1.6, 7.95, 9.64], [-1.6, 6.79, 11.25], [-3.2, 5.66, 11.23], [-3.2, 4.53, 12.84], [-1.6, 7.92, 12.84], [-1.6, 6.79, 14.44], [-3.2, 5.66, 14.44], [-3.2, 4.53, 16.04], [-1.6, 7.92, 16.04], [-1.6, 6.79, 17.64], [-3.2, 5.66, 17.64], [-3.2, 4.53, 19.24], [-1.6, 7.92, 19.24], [-1.6, 6.79, 20.84], [-3.2, 5.66, 20.84], [-3.2, 4.53, 22.44], [-1.6, 7.92, 22.44], [-1.6, 6.79, 24.04], [-3.2, 5.66, 24.04], [3.19, 9.05, 25.63], [-1.59, 7.91, 25.64], [-1.58, 6.78, 27.22], [-3.19, 5.66, 27.22], [-3.18, 4.58, 28.82], [-1.6, 7.82, 28.88], [-1.6, 11.08, 8.37], [-3.2, 10.14, 7.89], [-3.2, 9.06, 9.61], [4.8, 3.43, 9.64], [-1.6, 11.32, 11.25], [-3.2, 10.18, 11.23], [-3.2, 9.05, 12.84], [-1.6, 12.45, 12.84], [-1.6, 11.32, 14.44], [-3.2, 10.19, 14.44], [-3.2, 9.05, 16.04], [4.8, 3.4, 16.04], [-1.6, 11.32, 17.64], [-3.2, 10.19, 17.64], [-3.2, 9.05, 19.24], [4.8, 3.4, 19.24], [-1.6, 11.32, 20.84], [-3.2, 10.19, 20.84], [-3.2, 9.05, 22.44], [4.8, 3.4, 22.44], [-1.6, 11.32, 24.04], [-3.2, 10.18, 24.06], [-3.19, 9.05, 25.67], [4.8, 3.41, 25.64], [-1.6, 11.35, 27.25], [-3.18, 10.19, 27.29], [-3.17, 8.94, 28.84], [4.82, 3.54, 28.81], [1.6, 2.03, 8.37], [0.0, 1.09, 7.89], [0.0, 0.0, 9.61], [1.6, 3.43, 9.64], [1.6, 2.26, 11.25], [0.0, 1.13, 11.23], [0.0, 0.0, 12.84], [1.6, 3.4, 12.84], [1.6, 2.26, 14.44], [-0.0, 1.13, 14.44], [0.0, 0.0, 16.04], [1.6, 3.4, 16.04], [1.6, 2.26, 17.64], [-0.0, 1.13, 17.64], [0.0, 0.0, 19.24], [1.6, 3.4, 19.24], [1.6, 2.26, 20.84], [-0.0, 1.13, 20.84], [0.0, 0.0, 22.44], [1.6, 3.4, 22.44], [1.6, 2.26, 24.04], [0.0, 1.13, 24.03], [0.0, 0.01, 25.63], [1.61, 3.38, 25.63], [1.64, 2.28, 27.24], [0.02, 1.16, 27.23], [-6.33, 9.1, 28.78], [1.62, 3.3, 28.92], [1.6, 6.56, 8.37], [0.0, 5.61, 7.89], [0.0, 4.53, 9.61], [1.6, 7.95, 9.64], [1.6, 6.79, 11.25], [0.0, 5.66, 11.23], [-0.0, 4.53, 12.84], [1.6, 7.92, 12.84], [1.6, 6.79, 14.44], [-0.0, 5.66, 14.44], [-0.0, 4.53, 16.04], [1.6, 7.92, 16.04], [1.6, 6.79, 17.64], [-0.0, 5.66, 17.64], [-0.0, 4.53, 19.24], [1.6, 7.92, 19.24], [1.6, 6.79, 20.84], [-0.0, 5.66, 20.84], [-0.0, 4.53, 22.44], [1.6, 7.92, 22.44], [1.6, 6.79, 24.05], [0.0, 5.66, 24.05], [0.01, 4.52, 25.66], [1.58, 7.92, 25.66], [1.58, 6.82, 27.29], [-0.01, 5.62, 27.31], [-0.0, 4.32, 28.88], [1.62, 8.03, 28.87], [1.6, 11.08, 8.37], [0.0, 10.14, 7.89], [0.0, 9.06, 9.61], [-4.8, 7.95, 9.64], [1.6, 11.32, 11.25], [0.0, 10.18, 11.23], [-0.0, 9.05, 12.84], [-4.8, 7.92, 12.84], [1.6, 11.32, 14.44], [0.0, 10.19, 14.44], [-0.0, 9.05, 16.04], [-4.8, 7.92, 16.04], [-4.8, 6.79, 17.64], [0.0, 10.19, 17.64], [-0.0, 9.05, 19.24], [-4.8, 7.92, 19.24], [1.6, 11.32, 20.84], [0.0, 10.19, 20.84], [-0.0, 9.05, 22.44], [-4.8, 7.92, 22.44], [-4.8, 6.79, 24.03], [-0.0, 10.19, 24.04], [-0.01, 9.06, 25.64], [-4.8, 7.92, 25.64], [1.59, 11.28, 27.21], [-0.03, 10.19, 27.25], [-0.01, 9.04, 28.86], [-4.82, 8.0, 28.68], [4.8, 6.56, 8.37], [3.2, 5.61, 7.89], [3.2, 4.53, 9.61], [-1.6, 3.43, 9.64], [4.8, 6.79, 11.25], [3.2, 5.66, 11.23], [3.2, 4.53, 12.84], [-1.6, 3.4, 12.84], [-1.6, 2.26, 14.44], [3.2, 5.66, 14.44], [3.2, 4.53, 16.04], [-1.6, 3.4, 16.04], [-1.6, 2.26, 17.64], [3.2, 5.66, 17.64], [3.2, 4.53, 19.24], [-1.6, 3.4, 19.24], [-1.6, 2.26, 20.84], [3.2, 5.66, 20.84], [3.2, 4.53, 22.44], [-1.6, 3.4, 22.44], [4.8, 6.79, 24.03], [3.2, 5.66, 24.03], [3.18, 4.53, 25.61], [-1.6, 3.4, 25.62], [4.77, 6.75, 27.17], [3.15, 5.67, 27.19], [3.22, 4.59, 28.78], [-1.72, 3.32, 28.74], [-3.0, 5.74, 52.59], [1.34, 9.99, 51.57], [-2.02, 7.52, 51.54], [0.23, 1.16, 52.18], [3.46, 7.02, 50.25], [-2.32, 4.98, 50.44], [-5.33, 9.16, 50.24], [0.15, 4.68, 50.18], [0.24, 1.23, 48.26], [-2.18, 8.05, 48.33], [0.99, 10.29, 48.28], [-3.01, 5.78, 48.25], [0.22, 4.62, 46.31], [-5.38, 9.16, 46.3], [-2.18, 4.63, 46.3], [3.43, 6.9, 46.29], [-2.97, 5.77, 44.34], [1.02, 10.29, 44.33], [-2.18, 8.03, 44.33], [0.22, 1.23, 44.33], [3.42, 6.89, 42.37], [-2.18, 4.63, 42.37], [-5.38, 9.16, 42.37], [0.23, 4.63, 42.36], [0.23, 1.24, 40.41], [-2.18, 8.03, 40.39], [1.02, 10.29, 40.4], [-2.98, 5.76, 40.39], [0.22, 4.62, 38.44], [-5.38, 9.16, 38.43], [-2.18, 4.63, 38.43], [3.43, 6.9, 38.42], [-2.97, 5.77, 36.47], [1.02, 10.29, 36.46], [-2.18, 8.03, 36.46], [0.22, 1.23, 36.46], [3.41, 6.97, 34.56], [-2.06, 4.66, 34.55], [-5.36, 9.19, 34.46], [0.31, 4.54, 34.44], [0.14, 1.27, 32.51], [-2.19, 8.09, 32.38], [1.11, 10.1, 32.67], [-2.97, 5.82, 32.63], [-0.02, 5.12, 30.77], [1.59, 6.91, 30.77], [-2.33, 5.91, 30.3], [3.8, 6.13, 30.27], [3.41, 3.47, 52.59], [1.34, 3.2, 51.57], [4.39, 5.26, 51.54], [0.23, 7.95, 52.18], [-2.94, 9.29, 50.25], [-2.32, 11.77, 50.44], [1.07, 6.9, 50.24], [0.15, 11.47, 50.18], [0.24, 8.02, 48.26], [4.23, 5.79, 48.33], [0.99, 3.5, 48.28], [3.39, 3.52, 48.25], [0.22, 11.41, 46.31], [1.02, 6.89, 46.3], [-2.18, 11.42, 46.3], [-2.97, 9.16, 46.29], [3.43, 3.5, 44.34], [1.02, 3.5, 44.33], [4.23, 5.77, 44.33], [0.22, 8.02, 44.33], [-2.98, 9.15, 42.37], [-2.18, 11.42, 42.37], [1.02, 6.9, 42.37], [0.23, 11.42, 42.36], [0.23, 8.03, 40.41], [4.23, 5.76, 40.39], [1.02, 3.5, 40.4], [3.42, 3.49, 40.39], [0.22, 11.41, 38.44], [1.02, 6.89, 38.43], [-2.18, 11.42, 38.43], [-2.97, 9.16, 38.42], [3.43, 3.5, 36.47], [1.02, 3.5, 36.46], [4.23, 5.77, 36.46], [0.22, 8.02, 36.46], [-2.96, 9.16, 34.49], [-2.19, 11.42, 34.51], [1.02, 6.79, 34.58], [0.21, 11.45, 34.44], [0.28, 7.89, 32.64], [4.15, 5.81, 32.64], [1.0, 3.49, 32.35], [3.42, 3.56, 32.58], [0.29, 10.49, 30.48], [0.95, 1.46, 30.18], [-1.88, 11.44, 30.78], [-3.26, 9.56, 30.81]], "relaxed_positions_A": [[-1.6, 6.56, 8.37], [-3.2, 5.61, 7.89], [-3.2, 4.53, 9.61], [-1.6, 7.95, 9.64], [-1.6, 6.79, 11.25], [-3.2, 5.66, 11.23], [-3.2, 4.53, 12.84], [-1.6, 7.92, 12.84], [-1.6, 6.79, 14.44], [-3.2, 5.66, 14.44], [-3.2, 4.53, 16.04], [-1.6, 7.92, 16.04], [-1.6, 6.79, 17.64], [-3.2, 5.66, 17.64], [-3.2, 4.53, 19.24], [-1.6, 7.92, 19.24], [-1.6, 6.79, 20.84], [-3.2, 5.66, 20.84], [-3.2, 4.53, 22.44], [-1.6, 7.92, 22.44], [-1.6, 6.79, 24.04], [-3.21, 5.66, 24.04], [3.2, 9.04, 25.63], [-1.6, 7.91, 25.64], [-1.58, 6.77, 27.23], [-3.18, 5.65, 27.23], [-3.18, 4.59, 28.84], [-1.6, 7.83, 28.89], [-1.6, 11.08, 8.37], [-3.2, 10.14, 7.89], [-3.2, 9.06, 9.61], [4.8, 3.43, 9.64], [-1.6, 11.32, 11.25], [-3.2, 10.18, 11.23], [-3.2, 9.05, 12.84], [-1.6, 12.45, 12.84], [-1.6, 11.32, 14.44], [-3.2, 10.19, 14.44], [-3.2, 9.05, 16.04], [4.8, 3.4, 16.04], [-1.6, 11.32, 17.64], [-3.2, 10.19, 17.64], [-3.2, 9.05, 19.24], [4.8, 3.4, 19.24], [-1.6, 11.32, 20.84], [-3.2, 10.19, 20.84], [-3.2, 9.05, 22.44], [4.8, 3.4, 22.44], [-1.6, 11.32, 24.05], [-3.2, 10.18, 24.06], [-3.19, 9.04, 25.67], [4.8, 3.41, 25.65], [-1.6, 11.33, 27.25], [-3.18, 10.19, 27.28], [-3.17, 8.95, 28.82], [4.82, 3.51, 28.79], [1.6, 2.03, 8.37], [0.0, 1.09, 7.89], [0.0, 0.0, 9.61], [1.6, 3.43, 9.64], [1.6, 2.26, 11.25], [0.0, 1.13, 11.23], [0.0, 0.0, 12.84], [1.6, 3.4, 12.84], [1.6, 2.26, 14.44], [0.0, 1.13, 14.44], [0.0, 0.0, 16.04], [1.6, 3.4, 16.04], [1.6, 2.26, 17.64], [0.0, 1.13, 17.64], [0.0, 0.0, 19.24], [1.6, 3.4, 19.24], [1.6, 2.26, 20.84], [0.0, 1.13, 20.84], [0.0, 0.0, 22.44], [1.6, 3.4, 22.44], [1.6, 2.26, 24.04], [0.0, 1.13, 24.04], [0.01, 0.01, 25.65], [1.61, 3.39, 25.64], [1.65, 2.29, 27.25], [0.03, 1.18, 27.25], [-6.34, 9.07, 28.78], [1.62, 3.32, 28.93], [1.6, 6.56, 8.37], [0.0, 5.61, 7.89], [0.0, 4.53, 9.61], [1.6, 7.95, 9.64], [1.6, 6.79, 11.25], [0.0, 5.66, 11.23], [0.0, 4.53, 12.84], [1.6, 7.92, 12.84], [1.6, 6.79, 14.44], [0.0, 5.66, 14.44], [0.0, 4.53, 16.04], [1.6, 7.92, 16.04], [1.6, 6.79, 17.64], [0.0, 5.66, 17.64], [0.0, 4.53, 19.24], [1.6, 7.92, 19.24], [1.6, 6.79, 20.84], [0.0, 5.66, 20.84], [0.0, 4.53, 22.44], [1.6, 7.92, 22.44], [1.6, 6.79, 24.05], [0.0, 5.66, 24.06], [0.01, 4.52, 25.67], [1.58, 7.92, 25.66], [1.58, 6.82, 27.3], [-0.01, 5.62, 27.31], [-0.01, 4.34, 28.88], [1.62, 8.0, 28.93], [1.6, 11.08, 8.37], [0.0, 10.14, 7.89], [0.0, 9.06, 9.61], [-4.8, 7.95, 9.64], [1.6, 11.32, 11.25], [0.0, 10.18, 11.23], [0.0, 9.05, 12.84], [-4.8, 7.92, 12.84], [1.6, 11.32, 14.44], [0.0, 10.19, 14.44], [0.0, 9.05, 16.04], [-4.8, 7.92, 16.04], [-4.8, 6.79, 17.64], [0.0, 10.19, 17.64], [0.0, 9.05, 19.24], [-4.8, 7.92, 19.24], [1.6, 11.32, 20.84], [0.0, 10.19, 20.84], [0.0, 9.05, 22.44], [-4.8, 7.92, 22.44], [-4.8, 6.79, 24.04], [-0.0, 10.19, 24.05], [-0.01, 9.05, 25.65], [-4.81, 7.92, 25.65], [1.59, 11.25, 27.23], [-0.03, 10.18, 27.26], [-0.0, 9.02, 28.86], [-4.83, 7.98, 28.67], [4.8, 6.56, 8.37], [3.2, 5.61, 7.89], [3.2, 4.53, 9.61], [-1.6, 3.43, 9.64], [4.8, 6.79, 11.25], [3.2, 5.66, 11.23], [3.2, 4.53, 12.84], [-1.6, 3.4, 12.84], [-1.6, 2.26, 14.44], [3.2, 5.66, 14.44], [3.2, 4.53, 16.04], [-1.6, 3.4, 16.04], [-1.6, 2.26, 17.64], [3.2, 5.66, 17.64], [3.2, 4.53, 19.24], [-1.6, 3.4, 19.24], [-1.6, 2.26, 20.84], [3.2, 5.66, 20.84], [3.2, 4.53, 22.44], [-1.6, 3.4, 22.44], [4.81, 6.79, 24.03], [3.2, 5.67, 24.03], [3.19, 4.53, 25.62], [-1.6, 3.4, 25.62], [4.78, 6.77, 27.18], [3.16, 5.68, 27.2], [3.23, 4.59, 28.8], [-1.72, 3.35, 28.73], [-2.98, 5.76, 52.63], [1.35, 10.02, 51.61], [-2.0, 7.54, 51.58], [0.24, 1.18, 52.22], [3.47, 7.04, 50.3], [-2.31, 5.01, 50.48], [-5.32, 9.18, 50.28], [0.16, 4.7, 50.22], [0.25, 1.25, 48.3], [-2.16, 8.07, 48.38], [1.0, 10.31, 48.32], [-3.0, 5.8, 48.3], [0.23, 4.65, 46.35], [-5.37, 9.18, 46.34], [-2.16, 4.66, 46.34], [3.45, 6.92, 46.34], [-2.95, 5.79, 44.38], [1.04, 10.31, 44.37], [-2.16, 8.05, 44.38], [0.23, 1.25, 44.37], [3.43, 6.91, 42.41], [-2.17, 4.65, 42.41], [-5.36, 9.18, 42.41], [0.24, 4.66, 42.4], [0.25, 1.26, 40.45], [-2.16, 8.05, 40.44], [1.04, 10.31, 40.44], [-2.97, 5.78, 40.43], [0.23, 4.65, 38.48], [-5.37, 9.18, 38.47], [-2.16, 4.66, 38.47], [3.45, 6.92, 38.46], [-2.95, 5.79, 36.51], [1.04, 10.31, 36.5], [-2.16, 8.05, 36.5], [0.23, 1.25, 36.5], [3.42, 7.0, 34.6], [-2.02, 4.68, 34.59], [-5.35, 9.21, 34.5], [0.34, 4.56, 34.45], [0.09, 1.29, 32.59], [-2.23, 8.09, 32.42], [1.12, 10.12, 32.7], [-2.95, 5.82, 32.67], [-0.0, 5.15, 30.78], [1.71, 6.86, 30.84], [-2.35, 5.93, 30.33], [3.93, 6.11, 30.28], [3.42, 3.5, 52.63], [1.35, 3.23, 51.61], [4.4, 5.28, 51.58], [0.24, 7.97, 52.22], [-2.93, 9.31, 50.3], [-2.31, 11.8, 50.48], [1.08, 6.92, 50.28], [0.16, 11.49, 50.22], [0.25, 8.04, 48.3], [4.24, 5.81, 48.38], [1.0, 3.52, 48.32], [3.4, 3.54, 48.3], [0.23, 11.44, 46.35], [1.03, 6.92, 46.34], [-2.16, 11.45, 46.34], [-2.96, 9.18, 46.34], [3.45, 3.52, 44.38], [1.04, 3.52, 44.37], [4.24, 5.79, 44.38], [0.23, 8.04, 44.37], [-2.97, 9.17, 42.41], [-2.17, 11.44, 42.41], [1.04, 6.92, 42.41], [0.24, 11.45, 42.4], [0.25, 8.05, 40.45], [4.24, 5.79, 40.44], [1.04, 3.52, 40.44], [3.44, 3.52, 40.43], [0.23, 11.44, 38.48], [1.03, 6.92, 38.47], [-2.16, 11.45, 38.47], [-2.96, 9.18, 38.46], [3.45, 3.52, 36.51], [1.04, 3.52, 36.5], [4.24, 5.79, 36.5], [0.23, 8.04, 36.5], [-2.95, 9.18, 34.52], [-2.17, 11.43, 34.56], [1.02, 6.82, 34.6], [0.23, 11.46, 34.49], [0.28, 7.92, 32.64], [4.05, 5.83, 32.66], [1.02, 3.48, 32.33], [3.45, 3.55, 32.61], [0.32, 10.53, 30.48], [0.89, 1.49, 30.24], [-1.88, 11.43, 30.79], [-3.28, 9.56, 30.81]], "largest_force_eV_per_A": 0.015}, "notes_on_the_results": {"warnings": ["The joined cell has rearranged, moving an atom of Cu in CuAlSe₂ by 1.4 Å, and another search could end elsewhere."]}, "run_times": ["structure search with the learned potential PET-MAD and D3 (264 atoms): 638 s on 16 vCPUs (AMD EPYC).", "r²SCAN+rVV10 potentials and edges of a bulk crystal in our DFT code, 2 runs (2 to 8 atoms): 6 to 7 s each on 16 vCPUs (AMD EPYC, Intel Xeon).", "HSE06 band edges of a bulk crystal in our DFT code, 2 runs (2 to 8 atoms): 7 to 10 s each on 16 vCPUs (AMD EPYC, Intel Xeon).", "r²SCAN+rVV10 relaxation of a slab in our DFT code, 3 runs (96 to 264 atoms): 67 to 1,563 s each on 16 vCPUs (AMD EPYC, Intel Xeon).", "r²SCAN+rVV10 single point of a slab in our DFT code, 3 runs (96 to 264 atoms): 62 to 724 s each on 16 vCPUs (AMD EPYC, Intel Xeon)."]}